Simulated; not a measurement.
{"formula": "Li7AsN4", "space_group": "P4_2/nmc", "property": "orbital make-up of the electronic states", "method": {"name": "r²SCAN, with Löwdin's projections of the states", "program": "our DFT code", "known_error": "In our tests on 61 crystals, our DFT code and VASP agreed within 0.05 eV on a centre and 1 point on a share nine times in ten, but another choice of orbitals often changes a share by 10 to 60% of itself, and typically moves a centre by 0.1 eV, or by 0.3 for an early metal's d and 0.7 for a metal's p."}, "notes": ["Our DFT code projects the states on free atoms' orbitals, made orthogonal by Löwdin's method, and our own script averages over energy, so counts and shares are approximate.", "A shell's centre is the mean energy of the middle 80% of its filled states, over all its element's atoms, and its marks are the means around their 10% and 90% points. Its count includes its share of the bonds, so a formally empty shell has one too.", "What a shell has below the lowest energy that is counted, as in the 2s bands of N, O and F, is left out, so its count can be short.", "Energies are from the valence-band top, and states are counted down to −12 eV, or −17 for As 4s. A shell may have gaps between its marks, so its centre is a mean and needn't be a level. Weight in a distant band can pull a mark far out, and the centre too.", "The shares of the highest filled and the lowest empty state are means over any states that are degenerate with them. Those within 0.3 eV can differ, since a flatter band nearby can outweigh that state.", "The remaining notes are on the crystal's structure and ground state.", "The gap in r²SCAN is typically 20 to 30% too narrow, by our tests."], "caution": "Some of these results are doubtful; see the notes after them.", "structure": {"origin_choice": 2, "cell": {"a": 6.701, "c": 4.83}, "sites": [["Li", "2a", 0.75, 0.25, 0.75], ["Li", "4d", 0.25, 0.25, 0.1527], ["Li", "8f", 0.0136, 0.9864, 0.25], ["As", "2b", 0.75, 0.25, 0.25], ["N", "8g", 0.25, 0.5241, 0.9631]], "relaxed_in": "r²SCAN", "starting_structure": "a guess, made by putting other elements into another crystal's structure, and relaxing or resizing it with learned potentials"}, "values": {"filled_shells": {"As 4s": {"electrons_per_atom": 1.1, "centre_eV": -12.98, "lower_mark_eV": -16.8, "upper_mark_eV": -7.3}, "As 4p": {"electrons_per_atom": 1.5, "centre_eV": -4.34, "lower_mark_eV": -4.7, "upper_mark_eV": -3.9}, "N 2p": {"electrons_per_atom": 4.7, "centre_eV": -1.89, "lower_mark_eV": -4.8, "upper_mark_eV": -0.5}}, "shares_within_0.3_eV_of_the_valence_band_top_percent": {"N 2p": 96, "the rest": 4}, "shares_within_0.3_eV_of_the_conduction_band_bottom_percent": {"As 4p": 27, "N 2p": 10, "the rest": 63}, "shares_of_the_highest_filled_state_percent": {"N 2p": 97, "the rest": 3}, "shares_of_the_lowest_empty_state_percent": {"As 4p": 29, "N 2p": 9, "the rest": 62}}, "ground_state": {"method": "r²SCAN", "program": "our DFT code", "energy_above_hull_meV_per_atom": 0, "magnetic_order": "none"}, "notes_on_the_results": {"notes": ["The rest of the states lies in shells that aren't named, such as most elements' outer s, or in no orbital, as between the atoms. At the conduction-band bottom it is so large that the named shells are a poor description. Most metals' empty p shells aren't projected on, so their neighbours' counts and shares take in part of that weight."]}, "run_times": {"this_property": ["Our DFT code, r²SCAN single point with density of states (24 atoms, 80 k-points, 972-point k-mesh for the density of states): 17 s on 16 vCPUs (Intel Xeon)."]}}